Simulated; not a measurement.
{"series": "Adsorption of compounds of Ti on Ru(0001), with a full layer of H in fcc hollows", "what_changes": "the ligands", "about": "These values are gathered from the members' own records, and the series may have further members that aren't given here. A pair of members is compared in the methods that have both. The methods disagree on it if two put it in opposite orders, each by more than any stated margin, and it's otherwise too close to tell if one is within that margin. Signs are counted likewise. A percentage is null where the mean size is within the margin. Agreement between methods doesn't show that they're right.", "quantities": [{"quantity": "adsorption energy, in eV", "methods_and_checks": ["Plane-wave PAW DFT, with one adsorbate in a periodic slab's cell. A learned potential proposed the poses, r²SCAN+rVV10 relaxed the best, and the other functionals took its lowest structure, which they relaxed again on metals and left as it was elsewhere, so another form may be lower in them. Each value is for the lowest structure found in which the adsorbate stays whole, counted from the clean slab and the free adsorbate, and is negative for binding. A member that reacted in every start, or in effect in its lowest structure, is missing. Reactions weren't searched for and no barrier was calculated, so a member with no remark on a lower product may be only metastable too. Members can also differ in their cell, as each one's coverage shows, and unlike surfaces in their slab's thickness and in how fully they're ended."], "members": [{"member": "TiF4", "note": "1.0 per nm²; no bond to the surface; its class is unchecked against measurements", "r²SCAN+rVV10": -0.33, "rev-vdW-DF2": -0.22, "vdW-DF2": -0.25}, {"member": "TiCl4", "note": "1.0 per nm²; no bond to the surface; its class is unchecked against measurements", "r²SCAN+rVV10": -0.49, "rev-vdW-DF2": -0.4, "vdW-DF2": -0.41}, {"member": "TiBr4", "note": "1.0 per nm²; no bond to the surface; its class is unchecked against measurements", "r²SCAN+rVV10": -0.58, "rev-vdW-DF2": -0.48, "vdW-DF2": -0.47}, {"member": "TiI4", "note": "1.0 per nm²; no bond to the surface; its class is unchecked against measurements", "r²SCAN+rVV10": -0.72, "rev-vdW-DF2": -0.6, "vdW-DF2": -0.57}, {"member": "Ti(NMe2)4", "note": "1.0 per nm²; no bond to the surface; the search also met a lower product of a reaction, at -1.35 eV in r²SCAN+rVV10; its class is unchecked against measurements", "r²SCAN+rVV10": -0.96, "rev-vdW-DF2": -0.8, "vdW-DF2": -0.74}, {"member": "Ti(OiPr)4", "note": "0.6 per nm²; no bond to the surface; its class is unchecked against measurements", "r²SCAN+rVV10": -1.21, "rev-vdW-DF2": -1.01, "vdW-DF2": -0.95}], "agreement": {"margin": 0.05, "all methods": {"on_each_member's_sign": {"agree": 6, "disagree": 0}, "on_each_pair's_order": {"agree": 15, "disagree": 0}}, "rev-vdW-DF2 against r²SCAN+rVV10": {"on_each_member's_sign": {"agree": 6, "disagree": 0}, "on_each_pair's_order": {"agree": 15, "disagree": 0}, "mean_difference": 0.13, "mean_absolute_difference_as_percent_of_the_mean_size": 18.2, "mean_absolute_difference_in_changes_between_members_as_percent_of_their_mean_size": 12.4}, "vdW-DF2 against r²SCAN+rVV10": {"on_each_member's_sign": {"agree": 6, "disagree": 0}, "on_each_pair's_order": {"agree": 15, "disagree": 0}, "mean_difference": 0.15, "mean_absolute_difference_as_percent_of_the_mean_size": 21.0, "mean_absolute_difference_in_changes_between_members_as_percent_of_their_mean_size": 22.9}}}]}